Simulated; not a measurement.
{"formula": "Y2NbB6", "space_group": "P6/mmm", "property": "Bader charges", "method": {"name": "r²SCAN, with Bader's analysis of the density", "program": "our DFT code", "known_error": "In our tests on over 100 crystals, our DFT code's and VASP's mean charges of an element differed by 0.01 e in the median, and by about 0.3 e at most, in perchlorates, where our DFT code's match a calculation with all the electrons."}, "notes": ["A Bader charge is not an oxidation state: in a salt it's usually smaller, and in an alloy it also counts how the atoms share the space.", "Our own script averages the atoms' charges, and gives any maximum of the density on a bond between two like atoms of a non-metal or metalloid to those atoms.", "Electrons between the atoms, as in an electride, count as an atom's unless the density has a maximum there."], "values": {"mean_charges_e": {"Y": 1.62, "Nb": 1.29, "B": -0.75}, "mean_basin_volumes_Å3": {"Y": 12.5, "Nb": 13.6, "B": 10.0}}, "structure": {"cell": {"a": 5.585, "c": 3.658}, "sites": [["Y", "2c", "1/3", "2/3", 0], ["Nb", "1a", 0, 0, 0], ["B", "6k", 0.3193, 0, 0.5]], "relaxed_in": "r²SCAN", "starting_structure": "a guess, made by putting other elements into another crystal's structure, and relaxing or resizing it with learned potentials"}, "ground_state": {"method": "r²SCAN", "program": "our DFT code", "energy_above_hull_meV_per_atom": 19, "magnetic_order": "none"}, "run_times": {"this_property": ["Our DFT code, r²SCAN single point with Bader charges (9 atoms, 1,134 k-points): 15 s on 4 vCPUs (AMD EPYC)."]}}